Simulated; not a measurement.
{"material": "P-3m1 SrMg₂Sb₂(0001) on C2/m As₂Te₃(001)", "family": "junctions of semiconductors and insulators", "design": {"substrate": "As2Te3", "film": "SrMg2Sb2", "fit": 1}, "method": "One abrupt interface between two stoichiometric slabs in vacuum, at 0 K, with the film strained to the substrate. Each crystal was relaxed beforehand in r²SCAN+rVV10 in VASP. The learned potential PET-MAD ranked its faces and endings, and with D3 chose the arrangement, and but for a ferromagnet set the film's thinning and inner displacements and each slab's far face, which DFT holds as they are. r²SCAN+rVV10 in our DFT code (PAW, 480 eV, dipole correction) relaxed up to 6 Å on each side of the interface, and the same atoms of each slab alone, for up to three pairs of endings. The values are those of the pair with the highest work of separation less what its two cuts cost in the potential. Band edges are those of the unstrained bulk crystals in HSE06, plus any spin–orbit shift from r²SCAN in VASP, lined up by the atoms' potentials in each slab's middle, and followed to the interface along any field there.", "check_against_measurements": {"summary": "The valence offsets were compared with published measurements on 103 pairs, whatever face was measured, and the conduction offsets on 40, many of them derived from measured gaps. They were 0.91 and 0.93 eV off (root mean square). Half of the valence offsets were within 0.38 eV, but 19 missed by over 1 eV, and the worst by 3.9 eV. Sorted afterwards, those with a face that is said to be made neutral by a partly filled plane, or with a warning of a field, did no better than predicting no change, and those with a gap of over 6 eV were about 1.2 eV off. The work and the dipole are unchecked. About a fifth of the library was added after this comparison: most of its magnets, ordered alloys and semimetals, every crystal of over 24 atoms, and those with Pr, Nd or a noble gas.", "properties": {"valence offset": {"bar": "missed, with a mean error in a change of 0.92 eV, against a bar of 0.35 and 1.76 for predicting no change", "least_change_taken_as_resolved": "0.95 eV"}, "conduction offset": {"bar": "missed, with a mean error in a change of 0.70 eV, against a bar of 0.35 and 1.42 for predicting no change", "least_change_taken_as_resolved": "0.95 eV"}}}, "known_limit": "Our DFT code often warns that a k-mesh, which is shifted off Γ, lacks the crystal's symmetry. For 107 bulk crystals with that warning, the HSE06 gaps were within 0.1 eV of VASP's. Its effect on the slabs is untested.", "warnings": ["Spin–orbit coupling may close or invert As₂Te₃'s gap, which these edges don't allow for, so they may be out by a few tenths of an eV.", "Nothing tests whether the two crystals would react, or whether this interface could be grown. Other faces, endings or oxygen contents can give very different values."], "substrate": {"formula": "As2Te3", "space_group": "C2/m", "lattice_lengths_A": [14.653, 4.022, 10.022], "face": "(001)", "cells_in_the_ending": 1, "outer_planes_before_relaxing": "As, Te at 1.0 Å, Te at 1.5 Å, As at 3.0 Å", "hse06_gap_eV": 0.67, "spin_orbit_coupling_included": true, "bare_ionisation_energy_eV": 4.89, "bare_electron_affinity_eV": 4.23}, "film": {"formula": "SrMg2Sb2", "space_group": "P-3m1", "lattice_lengths_A": [4.714, 4.714, 7.824], "face": "(0001)", "cells_in_the_ending": 1, "outer_planes_before_relaxing": "Mg, Sb at 0.9 Å, Sr at 2.9 Å", "hse06_gap_eV": 1.29, "spin_orbit_coupling_included": true, "bare_ionisation_energy_eV": 4.18, "bare_electron_affinity_eV": 2.88}, "fit": "6 cells of SrMg₂Sb₂(0001) on 4 of As₂Te₃(001), with [1-100] along [010], in 117.9 Å² and 210 atoms; the film is strained by +3.6% and −1.5% in the plane and −0.5% along its normal", "values": {"valence_offset_eV": 0.33, "conduction_offset_eV": 0.96, "work_of_separation_J_per_m2": 0.47, "shortest_distance_across_A": 2.69, "interface_dipole_eV": -0.38, "alignment": "staggered (type II), with the lower conduction edge in As₂Te₃ and the higher valence edge in SrMg₂Sb₂"}, "standard_errors": {}, "definitions": {"valence_offset_eV": "The film's valence edge less the substrate's.", "conduction_offset_eV": "The film's conduction edge less the substrate's.", "work_of_separation_J_per_m2": "The energy to part the interface into two relaxed slabs, with the film still strained.", "shortest_distance_across_A": "The shortest distance between an atom of the substrate and one of the film.", "interface_dipole_eV": "How far joining raises the film's levels against the substrate's, from where a common vacuum level puts them."}, "search": ["the learned potential PET-MAD, with D3's dispersion, relaxed 32 placings, and has a work of separation of 0.54 J/m² for this one", "As₂Te₃ ends, before relaxing and in one cell of its face, in As, Te at 1.0 Å, Te at 1.5 Å, As at 3.0 Å", "SrMg₂Sb₂ ends, before relaxing and in one cell of its face, in Mg, Sb at 0.9 Å, Sr at 2.9 Å"], "other_endings": [], "bonding": "shortest distance across 2.69 Å (Mg–As, the film's atom first); contacts within 1.17 times their covalent radii and 0.7 Å of both atoms' shortest: Mg–As 1.7 per nm² at 2.69–2.75 Å, Sb–As 0.8 per nm² at 2.73 Å, Mg–Te 2.5 per nm² at 2.93–3.04 Å", "structure": {"cell_A": [[-8.043, 0.0, 0.0], [0.0, -14.653, 0.0], [0.0, 0.0, 64.8]], "symbols": "As Te Te As Te Te As Te Te As As Te Te As Te Te As Te Te As As Te Te As Te Te As Te Te As As Te Te As Te Te As Te Te As As Te Te As Te Te As Te Te As As Te Te As Te Te As Te Te As As Te Te As Te Te As Te Te As As Te Te As Te Te As Te Te As As Te Te As Te Te As Te Te As As Te Te As Te Te As Te Te As As Te Te As Te Te As Te Te As As Te Te As Te Te As Te Te As Mg Sb Sr Sb Mg Mg Sb Sr Sb Mg Mg Sb Sr Sb Mg Mg Sb Sr Sb Mg Mg Sb Sr Sb Mg Mg Sb Sr Sb Mg Mg Sb Sr Sb Mg Mg Sb Sr Sb Mg Mg Sb Sr Sb Mg Mg Sb Sr Sb Mg Mg Sb Sr Sb Mg Mg Sb Sr Sb Mg Mg Sb Sr Sb Mg Mg Sb Sr Sb Mg Mg Sb Sr Sb Mg Mg Sb Sr Sb Mg Mg Sb Sr Sb Mg Mg Sb Sr Sb Mg", "substrate_atoms": 120, "positions_from_the_learned_potential_A": [[-4.01, -0.35, 6.55], [-6.03, -5.22, 7.39], [-6.02, -1.42, 7.98], [-4.03, -6.03, 9.36], [-4.02, -3.52, 10.46], [-6.03, -7.03, 11.12], [-6.03, -4.5, 12.21], [-6.03, -1.88, 13.67], [-4.02, -5.41, 14.14], [-4.02, -2.97, 15.17], [-6.03, -6.78, 16.42], [-6.03, -4.35, 17.45], [-6.03, -0.54, 17.92], [-4.02, -5.25, 19.38], [-4.02, -2.72, 20.47], [-6.03, -6.23, 21.12], [-6.03, -3.69, 22.2], [-6.03, -1.07, 23.66], [-4.02, -4.6, 24.13], [-4.02, -2.16, 25.16], [-6.03, -5.97, 26.41], [-6.03, -3.54, 27.44], [-4.02, -7.06, 27.91], [-4.02, -4.44, 29.37], [-4.04, -1.92, 30.55], [-5.98, -5.38, 31.17], [-6.08, -3.01, 32.37], [-6.38, -0.1, 34.23], [-4.07, -3.71, 34.24], [-4.02, -1.23, 34.99], [-8.03, -0.35, 6.55], [-2.01, -5.22, 7.39], [-2.0, -1.42, 7.98], [-0.0, -6.03, 9.36], [-8.04, -3.52, 10.46], [-2.01, -7.03, 11.12], [-2.01, -4.5, 12.21], [-2.01, -1.88, 13.67], [0.0, -5.41, 14.14], [-8.04, -2.97, 15.17], [-2.01, -6.78, 16.42], [-2.01, -4.35, 17.45], [-2.01, -0.54, 17.92], [-8.04, -5.25, 19.38], [0.0, -2.72, 20.47], [-2.01, -6.23, 21.12], [-2.01, -3.69, 22.2], [-2.01, -1.07, 23.66], [0.0, -4.6, 24.13], [-8.04, -2.16, 25.16], [-2.01, -5.97, 26.41], [-2.01, -3.54, 27.44], [-8.04, -7.06, 27.91], [-8.04, -4.44, 29.37], [-0.03, -1.94, 30.49], [-2.04, -5.47, 31.09], [-2.09, -2.91, 32.16], [-1.98, -0.27, 33.51], [-0.01, -3.92, 34.3], [-0.36, -1.5, 35.29], [-2.0, -7.68, 6.55], [-4.02, -12.55, 7.39], [-4.01, -8.75, 7.98], [-2.01, -13.35, 9.36], [-2.01, -10.85, 10.46], [-4.02, -14.36, 11.12], [-4.02, -11.83, 12.21], [-4.02, -9.21, 13.67], [-2.01, -12.73, 14.14], [-2.01, -10.3, 15.17], [-4.02, -14.11, 16.42], [-4.02, -11.68, 17.45], [-4.02, -7.87, 17.92], [-2.01, -12.58, 19.38], [-2.01, -10.05, 20.47], [-4.02, -13.55, 21.12], [-4.02, -11.02, 22.2], [-4.02, -8.4, 23.66], [-2.01, -11.92, 24.13], [-2.01, -9.49, 25.16], [-4.02, -13.3, 26.41], [-4.02, -10.87, 27.44], [-2.01, -14.39, 27.91], [-2.01, -11.77, 29.37], [-2.03, -9.23, 30.38], [-4.04, -12.71, 31.21], [-4.01, -10.3, 32.33], [-3.93, -7.42, 34.37], [-2.07, -11.24, 34.4], [-1.75, -8.79, 35.29], [-6.02, -7.68, 6.55], [-8.04, -12.55, 7.39], [-8.03, -8.75, 7.98], [-6.04, -13.35, 9.36], [-6.03, -10.85, 10.46], [-0.0, -14.36, 11.12], [-0.0, -11.83, 12.21], [-0.0, -9.21, 13.67], [-6.03, -12.73, 14.14], [-6.03, -10.3, 15.17], [-0.0, -14.11, 16.42], [0.0, -11.68, 17.45], [-8.04, -7.87, 17.92], [-6.03, -12.58, 19.38], [-6.03, -10.05, 20.47], [0.0, -13.55, 21.12], [-0.0, -11.02, 22.2], [-0.0, -8.4, 23.66], [-6.03, -11.92, 24.13], [-6.03, -9.49, 25.16], [-0.0, -13.3, 26.41], [0.0, -10.87, 27.44], [-6.03, -14.39, 27.91], [-6.03, -11.77, 29.37], [-6.01, -9.25, 30.52], [-8.04, -12.76, 31.07], [-8.0, -10.17, 32.09], [-7.97, -7.5, 33.37], [-6.08, -11.1, 34.05], [-6.27, -8.68, 34.98], [-6.09, -6.56, 58.25], [-7.39, -4.12, 57.73], [-4.72, -4.12, 55.63], [-6.05, -6.56, 53.65], [-7.36, -4.12, 52.76], [-6.08, -6.56, 50.76], [-7.38, -4.12, 49.87], [-4.7, -4.12, 47.87], [-6.05, -6.56, 45.87], [-7.36, -4.12, 44.98], [-6.08, -6.56, 42.97], [-7.38, -4.12, 42.08], [-4.69, -4.12, 40.08], [-6.04, -6.52, 38.22], [-7.34, -4.18, 37.18], [-6.09, -11.45, 58.25], [-7.39, -9.01, 57.73], [-4.72, -9.01, 55.63], [-6.05, -11.45, 53.65], [-7.36, -9.01, 52.76], [-6.08, -11.45, 50.76], [-7.38, -9.01, 49.87], [-4.7, -9.01, 47.87], [-6.05, -11.45, 45.87], [-7.36, -9.01, 44.98], [-6.08, -11.45, 42.97], [-7.38, -9.01, 42.08], [-4.7, -9.01, 40.09], [-5.94, -11.46, 38.1], [-7.25, -8.99, 37.5], [-2.07, -9.01, 58.25], [-3.37, -6.57, 57.73], [-0.7, -6.57, 55.63], [-2.03, -9.01, 53.65], [-3.33, -6.56, 52.76], [-2.05, -9.01, 50.76], [-3.36, -6.56, 49.87], [-0.68, -6.57, 47.87], [-2.03, -9.01, 45.87], [-3.33, -6.56, 44.98], [-2.05, -9.01, 42.97], [-3.36, -6.56, 42.08], [-0.7, -6.5, 40.06], [-2.02, -9.0, 38.13], [-3.46, -6.43, 37.15], [-6.09, -1.68, 58.25], [-7.39, -13.89, 57.73], [-4.72, -13.89, 55.63], [-6.05, -1.68, 53.65], [-7.36, -13.89, 52.76], [-6.08, -1.68, 50.76], [-7.38, -13.89, 49.87], [-4.7, -13.89, 47.87], [-6.05, -1.68, 45.87], [-7.36, -13.89, 44.98], [-6.08, -1.68, 42.97], [-7.38, -13.89, 42.08], [-4.66, -13.88, 40.04], [-6.05, -1.73, 38.13], [-7.19, -13.89, 37.15], [-2.07, -13.89, 58.25], [-3.37, -11.45, 57.73], [-0.7, -11.45, 55.63], [-2.03, -13.89, 53.65], [-3.33, -11.45, 52.76], [-2.05, -13.89, 50.76], [-3.36, -11.45, 49.87], [-0.68, -11.45, 47.87], [-2.03, -13.89, 45.87], [-3.33, -11.45, 44.98], [-2.05, -13.89, 42.97], [-3.36, -11.45, 42.08], [-0.63, -11.52, 40.04], [-1.9, -13.88, 38.05], [-3.26, -11.55, 37.1], [-2.07, -4.12, 58.25], [-3.37, -1.68, 57.73], [-0.7, -1.68, 55.63], [-2.03, -4.12, 53.65], [-3.33, -1.68, 52.76], [-2.05, -4.12, 50.76], [-3.36, -1.68, 49.87], [-0.68, -1.68, 47.87], [-2.03, -4.12, 45.87], [-3.33, -1.68, 44.98], [-2.05, -4.12, 42.97], [-3.36, -1.68, 42.08], [-0.66, -1.68, 40.06], [-2.0, -4.13, 38.07], [-3.3, -1.66, 37.53]], "relaxed_positions_A": [[-4.01, -0.35, 6.55], [-6.03, -5.22, 7.39], [-6.02, -1.42, 7.98], [-4.03, -6.03, 9.36], [-4.02, -3.52, 10.46], [-6.03, -7.03, 11.12], [-6.03, -4.5, 12.21], [-6.03, -1.88, 13.67], [-4.02, -5.41, 14.14], [-4.02, -2.97, 15.17], [-6.03, -6.78, 16.42], [-6.03, -4.35, 17.45], [-6.03, -0.54, 17.92], [-4.02, -5.25, 19.38], [-4.02, -2.72, 20.47], [-6.03, -6.23, 21.12], [-6.03, -3.69, 22.2], [-6.03, -1.07, 23.66], [-4.02, -4.6, 24.13], [-4.02, -2.16, 25.16], [-6.03, -5.97, 26.41], [-6.03, -3.54, 27.44], [-4.02, -7.06, 27.91], [-4.02, -4.44, 29.37], [-4.0, -1.94, 30.52], [-5.98, -5.44, 31.11], [-5.98, -3.02, 32.28], [-6.02, -0.26, 33.73], [-3.98, -3.82, 34.11], [-3.9, -1.35, 34.91], [-8.03, -0.35, 6.55], [-2.01, -5.22, 7.39], [-2.0, -1.42, 7.98], [-0.0, -6.03, 9.36], [-8.04, -3.52, 10.46], [-2.01, -7.03, 11.12], [-2.01, -4.5, 12.21], [-2.01, -1.88, 13.67], [0.0, -5.41, 14.14], [-8.04, -2.97, 15.17], [-2.01, -6.78, 16.42], [-2.01, -4.35, 17.45], [-2.01, -0.54, 17.92], [-8.04, -5.25, 19.38], [0.0, -2.72, 20.47], [-2.01, -6.23, 21.12], [-2.01, -3.69, 22.2], [-2.01, -1.07, 23.66], [0.0, -4.6, 24.13], [-8.04, -2.16, 25.16], [-2.01, -5.97, 26.41], [-2.01, -3.54, 27.44], [-8.04, -7.06, 27.91], [-8.04, -4.44, 29.37], [0.03, -1.94, 30.48], [-2.01, -5.46, 31.07], [-2.01, -2.91, 32.14], [-1.94, -0.26, 33.44], [0.08, -3.84, 34.31], [0.06, -1.34, 35.21], [-2.0, -7.68, 6.55], [-4.02, -12.55, 7.39], [-4.01, -8.75, 7.98], [-2.01, -13.35, 9.36], [-2.01, -10.85, 10.46], [-4.02, -14.36, 11.12], [-4.02, -11.83, 12.21], [-4.02, -9.21, 13.67], [-2.01, -12.73, 14.14], [-2.01, -10.3, 15.17], [-4.02, -14.11, 16.42], [-4.02, -11.68, 17.45], [-4.02, -7.87, 17.92], [-2.01, -12.58, 19.38], [-2.01, -10.05, 20.47], [-4.02, -13.55, 21.12], [-4.02, -11.02, 22.2], [-4.02, -8.4, 23.66], [-2.01, -11.92, 24.13], [-2.01, -9.49, 25.16], [-4.02, -13.3, 26.41], [-4.02, -10.87, 27.44], [-2.01, -14.39, 27.91], [-2.01, -11.77, 29.37], [-2.04, -9.25, 30.43], [-4.03, -12.74, 31.15], [-4.06, -10.38, 32.35], [-3.95, -7.55, 34.4], [-2.21, -11.43, 34.51], [-1.88, -8.99, 35.44], [-6.02, -7.68, 6.55], [-8.04, -12.55, 7.39], [-8.03, -8.75, 7.98], [-6.04, -13.35, 9.36], [-6.03, -10.85, 10.46], [-0.0, -14.36, 11.12], [0.0, -11.83, 12.21], [0.0, -9.21, 13.67], [-6.03, -12.73, 14.14], [-6.03, -10.3, 15.17], [0.0, -14.11, 16.42], [0.0, -11.68, 17.45], [-8.04, -7.87, 17.92], [-6.03, -12.58, 19.38], [-6.03, -10.05, 20.47], [0.0, -13.55, 21.12], [0.0, -11.02, 22.2], [0.0, -8.4, 23.66], [-6.03, -11.92, 24.13], [-6.03, -9.49, 25.16], [0.0, -13.3, 26.41], [0.0, -10.87, 27.44], [-6.03, -14.39, 27.91], [-6.03, -11.77, 29.37], [-6.0, -9.28, 30.52], [-8.04, -12.72, 31.09], [-8.0, -10.12, 32.11], [-7.9, -7.45, 33.41], [-6.13, -11.16, 34.06], [-6.29, -8.72, 35.04], [-6.26, -6.6, 58.32], [-7.56, -4.16, 57.8], [-4.89, -4.16, 55.7], [-6.22, -6.6, 53.72], [-7.52, -4.16, 52.83], [-6.24, -6.6, 50.82], [-7.55, -4.16, 49.94], [-4.87, -4.16, 47.94], [-6.22, -6.6, 45.94], [-7.52, -4.16, 45.05], [-6.24, -6.6, 43.04], [-7.55, -4.16, 42.15], [-4.85, -4.16, 40.14], [-6.19, -6.56, 38.21], [-7.51, -4.23, 37.2], [-6.26, -11.48, 58.32], [-7.56, -9.04, 57.8], [-4.89, -9.04, 55.7], [-6.22, -11.48, 53.72], [-7.52, -9.04, 52.83], [-6.24, -11.48, 50.82], [-7.55, -9.04, 49.94], [-4.87, -9.04, 47.94], [-6.22, -11.48, 45.94], [-7.52, -9.04, 45.05], [-6.24, -11.48, 43.04], [-7.55, -9.04, 42.15], [-4.88, -9.04, 40.19], [-6.14, -11.49, 38.12], [-7.4, -9.01, 37.54], [-2.24, -9.04, 58.32], [-3.54, -6.6, 57.8], [-0.87, -6.6, 55.7], [-2.19, -9.04, 53.72], [-3.5, -6.6, 52.83], [-2.22, -9.04, 50.82], [-3.53, -6.6, 49.94], [-0.85, -6.6, 47.94], [-2.19, -9.04, 45.94], [-3.5, -6.6, 45.05], [-2.22, -9.04, 43.04], [-3.53, -6.6, 42.15], [-0.84, -6.51, 40.14], [-2.22, -9.06, 38.14], [-3.59, -6.46, 37.21], [-6.26, -1.71, 58.32], [-7.56, -13.93, 57.8], [-4.89, -13.93, 55.7], [-6.22, -1.71, 53.72], [-7.52, -13.93, 52.83], [-6.24, -1.71, 50.82], [-7.55, -13.92, 49.94], [-4.87, -13.93, 47.94], [-6.22, -1.71, 45.94], [-7.52, -13.93, 45.05], [-6.24, -1.71, 43.04], [-7.55, -13.92, 42.15], [-4.84, -13.91, 40.15], [-6.22, -1.73, 38.02], [-7.48, -13.89, 37.42], [-2.24, -13.92, 58.32], [-3.54, -11.49, 57.8], [-0.87, -11.48, 55.7], [-2.19, -13.93, 53.72], [-3.5, -11.48, 52.83], [-2.22, -13.93, 50.82], [-3.53, -11.48, 49.94], [-0.85, -11.48, 47.94], [-2.19, -13.93, 45.94], [-3.5, -11.48, 45.05], [-2.22, -13.93, 43.04], [-3.53, -11.48, 42.15], [-0.81, -11.54, 40.16], [-2.13, -13.94, 38.17], [-3.47, -11.65, 37.14], [-2.24, -4.16, 58.32], [-3.54, -1.72, 57.8], [-0.87, -1.72, 55.7], [-2.19, -4.16, 53.72], [-3.5, -1.71, 52.83], [-2.22, -4.16, 50.82], [-3.53, -1.71, 49.94], [-0.85, -1.72, 47.94], [-2.19, -4.16, 45.94], [-3.5, -1.71, 45.05], [-2.22, -4.16, 43.04], [-3.53, -1.71, 42.15], [-0.82, -1.74, 40.16], [-2.16, -4.16, 38.09], [-3.44, -1.71, 37.54]], "largest_force_eV_per_A": 0.071}, "run_times": ["structure search with the learned potential PET-MAD and D3 (210 atoms): 267 s on 16 vCPUs (AMD EPYC).", "r²SCAN+rVV10 potentials and edges of a bulk crystal in our DFT code, 2 runs (5 to 10 atoms): 6 s each on 16 vCPUs (AMD EPYC).", "HSE06 band edges of a bulk crystal in our DFT code, 2 runs (5 to 10 atoms): 12 to 19 s each on 16 vCPUs (AMD EPYC).", "r²SCAN+rVV10 relaxation of a slab in our DFT code, 3 runs (90 to 210 atoms): 87 to 3,167 s each on 16 vCPUs (AMD EPYC, Intel Xeon).", "r²SCAN+rVV10 single point of a slab in our DFT code (210 atoms): 330 s on 60 vCPUs (AMD EPYC).", "r²SCAN+rVV10 single point of a slab in our DFT code, 2 runs (90 to 120 atoms): 88 to 318 s each on 16 vCPUs (AMD EPYC, Intel Xeon).", "r²SCAN+rVV10 single point of a slab in our DFT code, with no result as it stopped with an error, 2 runs: 403 to 571 s each on 16 vCPUs (AMD EPYC)."]}